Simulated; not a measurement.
{"property": "nucleation of a metal on a surface: a small cluster, flat against heaped", "metal": "Mn", "atoms": 2, "substrate": "bare monoclinic HfO₂(-111)", "series": ["Mn clusters on bare monoclinic HfO₂(-111), by the number of atoms", "Clusters of 2 atoms on bare monoclinic HfO₂(-111), by the metal", "Clusters of 2 Mn atoms, by the substrate"], "slab": "The slab was cut from the bulk crystal, with 3 trilayers, of which the lowest is held. Its back is bare and relaxed. Its cell has 108 atoms.", "method": "Plane-wave PAW DFT, with a dipole correction, a 2×2 k-mesh and 0.03 eV of Gaussian smearing, from which the energies are extrapolated to none. r²SCAN+rVV10 (cutoff 570 eV) chose the structures. PBEsol (510 eV) and rev-vdW-DF2 (510 eV) relaxed those again wherever they give a value, with no wider search. All are on r²SCAN+rVV10's lattice. HSE06+D3(BJ) (510 eV) gives single points on r²SCAN+rVV10's structures. In the DFT code each final energy had a search for lower electronic states with collinear spins, which doesn't try every magnetic order. There is no spin–orbit, zero-point or thermal term, and no vibrations were calculated. The free atom is in each method's lowest state, which needn't be the real atom's.", "search": "The learned potentials PET-MAD-S v1.6.0 and PET-OMat-S v1.0.0 (with D3) and a third one relaxed 350 random, grown and altered starts, and any that split or came within 4.3 Å of its periodic image was dropped. r²SCAN+rVV10 at 450 eV on a 1×1 k-mesh shifted off Γ began to relax 18 of their low structures, and went on with 10, of which 3 had the full settings. A potential also chose some of the relaxations' steps, but every structure here ends on DFT's own forces (at most 0.06 eV/Å, or 0.08 in the other relaxed methods).", "definitions": "A cluster is heaped if an atom sits on top of others, or stands over 1.2 Å above one and clearly further from the slab, so an upright one counts. Any other is called flat, and can be tilted, puckered or even three-dimensional. Either may be a saddle. One under which a bond of the slab has parted counts apart, as reacted. Reactions, alloying and defects weren't searched for. But for their difference, the energies are of the lower of flat and heaped, and a positive binding is a gain.", "known_errors": "This method missed our own marks against measurements. In r²SCAN+rVV10, dimers' binding on metals had a median error of 47% (0.09 eV; always guessing the measured median gives 34%), too strong in 6 of 14, with the right sign in 10 of 11 changes over 0.1 eV. Lone atoms' binding, nearly all on metals, had a median error of 26% (0.53 eV; always guessing the measured median gives 15%), too strong in 21 of 26, with the right sign in 48 of 62 changes over 0.1 eV. Whether the flat cluster of six is the lower gave the observed wetting in 50 of 59 pairs, and wrongly said 'wets' in 9 and 'does not wet' in 0, while guessing that metals alone are wetted gets 50. No nitride, silica or passivated face was among these. A search of twice the effort from another seed, on 25 random pairs of this sort, ended over 0.1 eV lower for 8 of 129 structures and as much higher for 1 (by at most 1.2 eV, or 11% of that one's binding against free atoms). It found 6 forms that the first hadn't, and missed 3. With a denser mesh (and a metal one layer thicker) or a wider sheet, the binding per atom of 12 clusters of four against free atoms moved by at most 0.09 eV (2%). Heaped less flat moved by at most 0.11 eV (10% of its mean size), but for one case whose new search missed the lowest heap, by 2.0 eV.", "doubts": ["Some of these results are doubtful; see the notes after them."], "energies_eV": {"binding per atom, against lone adatoms": {"r²SCAN+rVV10": 0.3, "PBEsol": 0.44, "rev-vdW-DF2": 0.37, "HSE06+D3(BJ)": 0.16}, "binding of the last atom, against a lone adatom": {"r²SCAN+rVV10": 0.59, "PBEsol": 0.87, "rev-vdW-DF2": 0.73, "HSE06+D3(BJ)": 0.32}, "binding per atom, against free atoms": {"r²SCAN+rVV10": 1.82, "PBEsol": 1.97, "rev-vdW-DF2": 1.66, "HSE06+D3(BJ)": 1.44}}, "agreement_on_the_sign": {"binding per atom, against lone adatoms": "all 4 methods agree"}, "forms_not_found": {"heaped": "Of the heaped structures that r²SCAN+rVV10 followed, 6 became flat and 1 reacted with the surface."}, "structures_in_r²SCAN+rVV10": {"surface_cell_ang": [[11.87, 0.0], [-4.94, 11.03]], "flat": {"shape": "a line", "raised_atoms": 0, "distances_between_neighbours_ang": [2.96], "each_atom's_nearest_in_the_slab_ang": ["O 2.16, O 2.21", "O 2.15, O 2.24"], "heights_over_the_clean_slab's_highest_atom_but_H_ang": [0.88, 0.88], "largest_move_of_a_slab_atom_but_H_ang": 0.26, "bader_charge_e": 0.75, "atoms'_Hirshfeld_moments_muB": [4.5, -4.5], "moment_of_the_cell_muB": 0.0, "highest_filled_and_lowest_empty_level_on_the_mesh_from_the_vacuum_eV": [-3.8, -2.69], "binding_within_the_cluster_lifted_off_and_frozen_eV": 0.38, "binding_of_that_frozen_cluster_to_the_slab_eV": 3.26, "distance_to_its_periodic_image_ang": 9.4, "atoms_from_its_middle_ang": ["Mn 0.09 -1.48 0.00", "Mn -0.09 1.48 0.00"], "nearest_slab_atoms_ang": ["O 0.23 3.43 -0.83", "O -0.31 -3.44 -0.80", "O -0.68 -1.19 -2.05", "O 0.18 1.19 -2.20", "Hf 1.37 -0.61 -2.26", "Hf -1.89 0.57 -1.97", "O -2.47 2.76 -1.39", "Hf -1.97 -2.83 -1.84", "Hf 1.44 2.82 -2.41"]}}, "states_in_HSE06+D3(BJ)": {"flat": {"moment_of_the_cell_muB": 0.0, "highest_filled_and_lowest_empty_level_on_the_mesh_from_the_vacuum_eV": [-3.81, -2.23]}, "clean slab": {"band_edges_from_the_vacuum_on_a_2x2_mesh_through_Gamma_eV": [-7.52, -1.91]}}, "lone_adatom": {"binding_against_the_free_atom_eV": {"r²SCAN+rVV10": 1.52, "PBEsol": 1.54, "rev-vdW-DF2": 1.29, "HSE06+D3(BJ)": 1.28}, "in_r²SCAN+rVV10": {"each_atom's_nearest_in_the_slab_ang": ["O 2.00"], "heights_over_the_clean_slab's_highest_atom_but_H_ang": [1.14], "largest_move_of_a_slab_atom_but_H_ang": 0.25, "bader_charge_e": 0.32, "atoms'_Hirshfeld_moments_muB": [5.0], "moment_of_the_cell_muB": 5.0, "highest_filled_and_lowest_empty_level_on_the_mesh_from_the_vacuum_eV": [-4.29, -2.48]}}, "free_atom's_unpaired_electrons": {"r²SCAN+rVV10": 5.0, "PBEsol": 5.0, "rev-vdW-DF2": 5.0, "HSE06+D3(BJ)": 5.0}, "clean_slab_in_r²SCAN+rVV10": {"band_edges_from_the_vacuum_on_a_2x2_mesh_through_Gamma_eV": [-6.84, -2.35]}, "notes_on_the_results": {"doubts": ["With 1 Mn a reacted structure lies lower in r²SCAN+rVV10, so the intact ones that the energies use are only metastable."]}, "run_times": ["relaxations with a learned potential, and not DFT, 6 runs (109 to 110 atoms): 1 to 13 s each on one shared H100.", "search for a cluster's structures on the learned potential PET-MAD-S v1.6.0, 2 runs (109 to 110 atoms): 414 to 572 s each on 8 vCPUs (AMD EPYC, Intel Xeon).", "search for a cluster's structures on the learned potential PET-OMat-S v1.0.0, 2 runs (109 to 110 atoms): 208 to 406 s each on 8 vCPUs (Intel Xeon).", "r²SCAN+rVV10 points of a first look at a cluster, in the DFT code, 13 runs (109 to 110 atoms): 280 to 1,237 s each on 8 vCPUs (AMD EPYC, AMD EPYC 9755, Intel Xeon).", "r²SCAN+rVV10 points of a first look at a cluster (first steps chosen on PET-MAD-S v1.6.0, corrected to them), in the DFT code, 9 runs (109 to 110 atoms): 670 to 1,098 s each on 8 vCPUs (AMD EPYC, AMD EPYC 9755, Intel Xeon).", "r²SCAN+rVV10 points of a first look at a cluster (first steps chosen on PET-OMat-S v1.0.0, corrected to them), in the DFT code, 8 runs (109 to 110 atoms): 498 to 1,602 s each on 8 vCPUs (AMD EPYC, AMD EPYC 9755, Intel Xeon).", "r²SCAN+rVV10 points that relax a cluster, in the DFT code, 7 runs (109 to 110 atoms): 363 to 5,748 s each on 8 vCPUs (AMD EPYC, AMD EPYC 9755, Intel Xeon).", "r²SCAN+rVV10 points that relax a cluster (first steps chosen on PET-OMat-S v1.0.0, corrected to them), in the DFT code, 6 runs (109 to 110 atoms): 731 to 1,644 s each on 8 vCPUs (AMD EPYC, AMD EPYC 9755).", "r²SCAN+rVV10 points that relax a cluster (first steps chosen on PET-MAD-S v1.6.0, corrected to them), in the DFT code, 2 runs (110 atoms): 1,119 to 2,910 s each on 8 vCPUs (AMD EPYC, AMD EPYC 9755).", "r²SCAN+rVV10 points that relax a cluster, with the search for lower states, in the DFT code, 5 runs (109 to 110 atoms): 691 to 4,391 s each on 16 vCPUs (AMD EPYC, Intel Xeon).", "r²SCAN+rVV10 points that relax a cluster, with the search for lower states (first steps chosen on PET-OMat-S v1.0.0, corrected to them), in the DFT code, 2 runs (109 to 110 atoms): 1,143 to 2,487 s each on 16 vCPUs (AMD EPYC 9755, Intel Xeon 6975P-C).", "PBEsol points that relax a cluster, with the search for lower states, in the DFT code (110 atoms): 1,451 s on 16 vCPUs (Intel Xeon).", "rev-vdW-DF2 points that relax a cluster, with the search for lower states, in the DFT code (110 atoms): 552 s on 16 vCPUs (AMD EPYC).", "HSE06+D3(BJ) single point, with no result as it ran out of memory, 2 runs: 2,377 to 3,711 s each on 32 vCPUs (AMD EPYC 9755, Intel Xeon).", "HSE06+D3(BJ) single point of a cluster on its slab, with the search for lower states, in the DFT code (110 atoms): 126 s on one H100.", "r²SCAN+rVV10 single points of a cluster lifted off its slab, with the search for lower states, in the DFT code (2 atoms): 298 s on 8 vCPUs (AMD EPYC 9755).", "r²SCAN+rVV10 relaxation of a clean slab (108 atoms): 353 s on 16 vCPUs (AMD EPYC).", "test of whether clusters break a slab's bonds, on the learned potential PET-MAD-S v1.6.0 (112 atoms): 459 s on 4 vCPUs (AMD EPYC).", "test of whether clusters break a slab's bonds, on the learned potential PET-OMat-S v1.0.0 (112 atoms): 246 s on 4 vCPUs (AMD EPYC).", "drawing of a cluster's random starts, 14 runs (109 to 114 atoms): 1 to 3 s each on 4 vCPUs (AMD EPYC, Intel Xeon).", "PBEsol relaxation of a clean slab, 2 runs (108 atoms): 50 to 159 s each on 16 vCPUs (AMD EPYC).", "PBEsol points that relax a cluster, with the search for lower states (first steps chosen on PET-OMat-S v1.0.0, corrected to them), in the DFT code (109 atoms): 438 s on 16 vCPUs (AMD EPYC).", "rev-vdW-DF2 relaxation of a clean slab, 2 runs (108 atoms): 60 to 187 s each on 16 vCPUs (AMD EPYC).", "rev-vdW-DF2 points that relax a cluster, with the search for lower states (first steps chosen on PET-OMat-S v1.0.0, corrected to them), in the DFT code (109 atoms): 1,266 s on 16 vCPUs (Intel Xeon).", "HSE06+D3(BJ) single point of a cluster on its slab, with the search for lower states, in the DFT code (109 atoms): 7,258 s on 60 vCPUs (Intel Xeon).", "r²SCAN+rVV10 single point of a clean slab, with the search for lower states, in the DFT code (108 atoms): 292 s on 16 vCPUs (AMD EPYC).", "r²SCAN+rVV10 states of a free atom in the DFT code (1 atoms): 38 s on 8 vCPUs (AMD EPYC).", "r²SCAN+rVV10 single point of a clean slab, for its band edges, in the DFT code (108 atoms): 10 s on one H200.", "PBEsol single point of a clean slab, with the search for lower states, in the DFT code (108 atoms): 125 s on 16 vCPUs (AMD EPYC).", "PBEsol states of a free atom in the DFT code (1 atoms): 24 s on 8 vCPUs (Intel Xeon).", "rev-vdW-DF2 single point of a clean slab, with the search for lower states, in the DFT code (108 atoms): 132 s on 16 vCPUs (AMD EPYC).", "rev-vdW-DF2 states of a free atom in the DFT code (1 atoms): 78 s on 8 vCPUs (Intel Xeon).", "HSE06+D3(BJ) single point of a clean slab, with the search for lower states, in the DFT code (108 atoms): 84 s on one H200.", "HSE06+D3(BJ) states of a free atom in the DFT code (1 atoms): 58 s on 8 vCPUs (Intel Xeon).", "HSE06+D3(BJ) single point of a clean slab, for its band edges, in the DFT code (108 atoms): 15 s on one H200."]}